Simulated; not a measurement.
{"formula": "P2Se7", "space_group": "P-1", "property": "relaxed structure and formation energy", "method": {"name": "r²SCAN+rVV10", "program": "dft", "known_error": "On crystals of molecules or chains in our tests, it missed measured formation enthalpies by 0.07 eV per atom and volumes by 3% on average. Its competing phases and elements may have used any of our builds. Put on one zero, their energies agreed within 0.13 meV per atom in nine of ten, but about one magnetic run in fifty ended in another state."}, "notes": ["A learned potential took the relaxation's first steps, and DFT finished it. No distortion of lower symmetry was looked for, except any that an order of spins or orbitals brings, so the crystal may be unstable against one.", "The hull is built from a list of measured and predicted phases of these elements, in the same method. Most of those were relaxed by a learned potential and then loosely by DFT, which in a few left the potential's cell as it was.", "A label such as P1 counts that element's sites, in the structure's order.", "The gap in r²SCAN+rVV10 is typically 20 to 30% too narrow, by our tests."], "structure": {"cell": {"a": 6.372, "b": 6.687, "c": 11.609, "alpha": 83.8, "beta": 92.15, "gamma": 85.25}, "sites": [["P", "2i", 0.0542, 0.177, 0.0683], ["P", "2i", 0.3693, 0.2041, 0.5078], ["Se", "2i", 0.1386, 0.7534, 0.7796], ["Se", "2i", 0.1605, 0.8369, 0.0933], ["Se", "2i", 0.2439, 0.2694, 0.6802], ["Se", "2i", 0.2646, 0.4512, 0.386], ["Se", "2i", 0.2746, 0.8939, 0.4672], ["Se", "2i", 0.2934, 0.3773, 0.0524], ["Se", "2i", 0.3942, 0.9811, 0.7973]], "relaxed_in": "r²SCAN+rVV10", "before_relaxation": {"source": "a guess, made by putting other elements into another crystal's structure, and relaxing or resizing it with learned potentials", "space_group": "P-1", "cell": {"a": 6.602, "b": 6.666, "c": 12.406, "alpha": 83.1, "beta": 89.24, "gamma": 86.65}, "sites": [["P", "2i", 0.055, 0.1725, 0.0647], ["P", "2i", 0.3707, 0.1993, 0.5056], ["Se", "2i", 0.132, 0.7538, 0.7909], ["Se", "2i", 0.1473, 0.8311, 0.0833], ["Se", "2i", 0.2331, 0.2661, 0.6659], ["Se", "2i", 0.2717, 0.4408, 0.3907], ["Se", "2i", 0.2896, 0.8788, 0.4714], ["Se", "2i", 0.2944, 0.3698, 0.056], ["Se", "2i", 0.3779, 0.9942, 0.7833]]}}, "values": {"formation_energy_eV_per_atom": -0.041, "energy_above_hull_meV_per_atom": 0, "cohesive_energy_eV_per_atom": 2.93, "band_gap_eV": 1.22, "gap_is_direct": false, "least_direct_gap_eV": 1.32, "density_g_per_cm3": 4.17, "volume_Å3_per_atom": 27.19, "magnetic_order": "none", "dimensions_of_bonding": 1, "is_polar": false, "nearest_neighbours_Å": {"P–Se": 2.1, "Se–Se": 2.34}, "neighbours": {"P1 and P2": "4 Se at 2.10 to 2.31 Å", "Se1 and Se3": "1 P at 2.25 to 2.26 Å and 1 Se at 2.34 to 2.35 Å (P–Se–Se 99 to 100°)", "Se2 and Se5": "2 P at 2.29 to 2.31 Å (85° apart)", "Se4 and Se6": "1 P at 2.10 to 2.11 Å", "Se7": "2 Se at 2.34 and 2.35 Å (102° apart)"}, "lowest_mixture_of_other_formulas": [{"formula": "P2Se3", "space_group": "P2_1/c", "share_of_atoms": 0.556, "formation_energy_eV_per_atom": -0.069, "structure_is_by_analogy": true}, {"formula": "Se", "share_of_atoms": 0.444}], "energy_above_that_mixture_meV_per_atom": -3}, "notes_on_the_results": {"notes": ["Through its 4 Se, each P shares an edge with 1 P.", "The strongest bonds, judged by their lengths, form chains, and the shortest contact between those is Se–Se at 3.21 Å.", "The formation energy is relative to black P (measured enthalpies usually start from red P or else from white P, which lies higher) and trigonal Se.", "Another structure of this formula, one built by analogy with a form of P₂S₇, in space group P2_1/c, lies 5 meV per atom above the crystal, which counts as a tie, and its volume is about 3% larger.", "No moments survive from a start with parallel spins.", "The band gap is indirect, from a point near k = (0.05, −0.03, 0.23) to the zone-boundary point k = (0.5, 0, −0.5). The least direct gap lies at a point near k = (0.4, 0.03, −0.36). Here k is in the reciprocal axes of the conventional cell."]}, "run_times": {"relaxation_and_ground_state": ["The learned potential PET-MAD, first guess at the structure, which DFT may not use (18 atoms): 32 s on 4 vCPUs (AMD EPYC).", "r²SCAN+rVV10 single point (18 atoms, 18 k-points, spin-polarised): 9 s on 16 vCPUs (AMD EPYC).", "r²SCAN+rVV10 relaxation, 2 runs (18 atoms): 16 s (90 k-points, 2 steps) and 20 s (18 k-points, 11 steps) on 16 vCPUs (AMD EPYC).", "r²SCAN+rVV10 single point with band energies, 4 runs (18 atoms, 24 k-points): from 8 s (bands at 15 k-points) to 26 s (bands at 105 k-points) on 16 vCPUs (AMD EPYC), summing to 56 s.", "Together these used 29 vCPU-minutes."]}}